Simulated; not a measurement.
{"title": "Ordered monolayers of R–PO(OH)₂ (R = 11-hydroxyundecyl) on bare monoclinic HfO₂(-111)", "method": "Plane-wave PAW DFT in VASP 6.6.1, at 0 K with no vibrations. rev-vdW-DF2 relaxed the structures, and r²SCAN+rVV10, optB88-vdW and BEEF-vdW are single points on those. The three vdW-DFs use VASP's recommended PAW datasets at 500 eV, and r²SCAN+rVV10 harder ones at 600 eV. The single points have real-space projectors, a dipole correction and on a metal a finer mesh of k-points than the relaxations. Smearing is Gaussian, of 0.15 eV on a metal and otherwise 0.03, and energies are extrapolated to none. At each density, rigid molecules with extended chains were packed from random starts, the learned potential PET-MAD-S with D3 relaxed and varied the best of those, and DFT relaxed the lowest few. The free molecule is the lowest of up to four conformers, with its chain extended. A second search on the potential began from the lowest arrangements of the heads and their protons that it had found with ethyl tails.", "known_errors": "This kind of calculation missed our marks against measured monolayers, each of which was compared at its measured density, or else at the one with the lowest energy per molecule. For 33 layers the change of work function was off by 0.5 to 0.6 eV (69 to 87%, by the functional), mostly too negative, which is about as poor as guessing one value. Only 8 of those were measured from a clean face, and there rev-vdW-DF2 was off by 0.4 eV (56%). The tilts of 22 were off by 23° (109%), mostly too large. The thicknesses of 13 were off by 18%, and the densities of 18 by 19%, both mostly too small. The energies are unchecked. A second, harder search of 55 random layers found a packing over 0.1 eV lower for 3 of them, by up to 0.3 eV (16%). It moved their changes of work function, which depend strongly on the packing, by about 0.14 eV (12%) on average, and by up to 1.6 eV. Finer k-points moved 16 layers' energies by at most 0.02 eV (0.3% on average). The layer is a perfect crystal with at most three molecules in its cell, on a flat face. So small a cell can space the heads unevenly, which overstates a layer's crowding. A real layer has disordered chains, domains and pinholes, and may rebuild the face, as thiolates do on Cu, Ag and Au by binding adatoms. The search started from the stated form of the head, with acidic protons free to move, so another form may be lower. No barrier to forming the layer, or to its falling apart, was calculated. The energies leave out the entropy that a gas loses on binding, and any solvent, so they don't by themselves say which density forms. ", "face": {"name": "bare monoclinic HfO₂(-111)", "made": "The slab was cut from the bulk crystal, with 3 trilayers, of which the lowest is held. Its back is bare and relaxed. It keeps the lattice constants of r²SCAN+rVV10, and was relaxed again in each layer's own cell."}, "molecule": {"formula": "C₁₁H₂₅O₄P", "smiles": "OP(=O)(O)CCCCCCCCCCCO", "R": "11-hydroxyundecyl"}, "equation": "R–PO(OH)₂ → RPO₃H* + H*", "notation": "* marks what is on the face, and a negative energy is downhill from the clean face and the gas. The H* is on one of the face's anions. A tilt is from the face's normal, and the thickness runs from the clean face's highest atom to each molecule's highest, both other than H, and is averaged over the cell's molecules. The change of work function is that of the vacuum level over the face, against that under the slab. It leaves out band bending.", "layers": [{"molecules_per_nm²": 4.58, "area_per_molecule_Å²": 21.8, "molecules_in_the_cell": 2, "k_points": "3×3", "energy_of_the_equation_per_molecule_eV": {"rev-vdW-DF2": -3.58, "r²SCAN+rVV10": -3.9, "optB88-vdW": -4.09, "BEEF-vdW": -2.64}, "energy_per_area_in_rev-vdW-DF2_eV_per_nm²": -16.4, "change_of_work_function_eV": {"rev-vdW-DF2": -1.0, "r²SCAN+rVV10": -0.96, "optB88-vdW": -0.98, "BEEF-vdW": -0.88}, "tilt_of_each_tail_degrees": [39, 33], "thickness_Å": 14.7, "gauche_bonds_within_the_cell's_tails": 0, "each_molecule's_bonds_to_the_face_Å": ["O–Hf 2.15", "O–Hf 2.16, O–Hf 2.17"], "packings_relaxed_with_the_potential": 479, "DFT's_other_packings_above_it_eV_per_molecule": [0.16, 0.22], "doubts": ["Some of these results are doubtful; see the notes after them."], "notes_on_the_results": {"doubts": ["A proton has passed between the cell's heads, which hold 0 and 2 acidic H, so the equation gives only their average form."]}}, {"molecules_per_nm²": 2.29, "area_per_molecule_Å²": 43.7, "molecules_in_the_cell": 1, "k_points": "3×3", "energy_of_the_equation_per_molecule_eV": {"rev-vdW-DF2": -4.4, "r²SCAN+rVV10": -4.85, "optB88-vdW": -4.86, "BEEF-vdW": -3.69}, "energy_per_area_in_rev-vdW-DF2_eV_per_nm²": -10.1, "change_of_work_function_eV": {"rev-vdW-DF2": -1.34, "r²SCAN+rVV10": -1.3, "optB88-vdW": -1.34, "BEEF-vdW": -1.23}, "tilt_of_each_tail_degrees": [66], "thickness_Å": 8.2, "gauche_bonds_within_the_cell's_tails": 0, "each_molecule's_bonds_to_the_face_Å": ["O–Hf 2.10, O–Hf 2.12, O–Hf 2.29"], "packings_relaxed_with_the_potential": 240, "DFT's_other_packings_above_it_eV_per_molecule": [0.02, 0.22], "notes_on_the_results": {"doubts": ["Protons moved as it relaxed. In each cell the molecules have given 2 to the face, where by the equation they give 1. The values are of the relaxed structure."]}}], "between_the_densities": {"molecules_per_nm²_with_the_lowest_energy_per_molecule": {"rev-vdW-DF2": 2.29, "r²SCAN+rVV10": 2.29, "optB88-vdW": 2.29, "BEEF-vdW": 2.29}, "one_density_is_within_0.05_eV_of_the_lowest_in_every_method": true, "energy_of_each_added_molecule_eV": {"from 2.29 to 4.58 per nm²": {"rev-vdW-DF2": -2.8, "r²SCAN+rVV10": -3.0, "optB88-vdW": -3.3, "BEEF-vdW": -1.6}}, "note": "An added molecule's energy is a small difference between two layers, which magnifies their errors several times."}, "structure_of_one_layer": {"molecules_per_nm²": 4.58, "cell_Å": [[6.265, 3.678, 0.0], [-5.605, 3.678, 0.0], [0.0, 0.0, 48.0]], "atoms_Å": ["O -3.95 3.17 1.00 held", "O 4.99 4.09 1.45 held", "O -1.22 4.18 1.55 held", "Hf -2.43 2.31 1.90 held", "O 2.56 4.31 1.95 held", "Hf 3.79 2.56 2.16 held", "Hf 0.65 3.77 2.45 held", "O 1.77 1.99 2.14 held", "Hf -5.03 3.99 2.42 held", "O 0.22 5.78 2.94 held", "O -0.57 2.21 3.15 held", "O -3.36 3.06 3.49 held", "O 3.73 2.89 4.13", "O 1.03 3.85 4.51", "O 0.23 0.26 4.74", "Hf -0.13 5.71 5.07", "O -1.39 4.09 5.24", "Hf -0.29 2.25 5.27", "Hf -3.34 3.48 5.49", "O -2.23 1.67 5.53", "Hf 2.79 3.78 5.76", "O 1.78 1.82 6.01", "O 1.64 5.60 6.30", "O 4.48 2.90 6.64", "O -0.28 2.59 7.31", "O -3.02 3.60 7.67", "O 2.40 3.63 7.87", "Hf 1.41 1.70 8.10", "O -5.40 3.77 8.48", "Hf 1.95 5.63 8.48", "Hf 4.49 3.26 8.69", "O -0.03 5.04 8.62", "Hf -1.25 3.43 8.94", "O -2.29 1.55 9.09", "O -2.48 5.34 9.43", "O 0.49 2.55 9.76", "O -1.64 3.60 11.05", "P -1.72 2.96 12.43", "O -0.34 2.57 13.04", "O -2.59 1.65 12.37", "C -2.46 4.15 13.54", "C -2.63 3.78 15.01", "C -3.42 4.91 15.68", "C -3.53 4.86 17.20", "C -4.26 6.10 17.72", "C -4.42 6.19 19.23", "C -5.11 7.49 19.65", "C -5.32 7.65 21.15", "C -6.00 8.98 21.49", "C -6.31 9.16 22.98", "C -7.03 10.47 23.25", "O -7.69 10.53 24.53", "H -3.28 1.69 11.62", "H -3.44 4.37 13.08", "H -1.87 5.07 13.44", "H -1.64 3.65 15.49", "H -3.16 2.82 15.12", "H -2.95 5.87 15.40", "H -4.43 4.95 15.24", "H -2.53 4.79 17.66", "H -4.07 3.94 17.52", "H -3.73 7.00 17.35", "H -5.26 6.15 17.25", "H -4.99 5.32 19.61", "H -3.42 6.13 19.71", "H -4.53 8.35 19.26", "H -6.10 7.55 19.14", "H -5.92 6.81 21.54", "H -4.35 7.58 21.68", "H -5.38 9.81 21.13", "H -6.95 9.05 20.93", "H -5.37 9.10 23.57", "H -6.94 8.32 23.33", "H -7.84 10.61 22.52", "H -6.34 11.34 23.14", "H -7.02 10.54 25.24", "O 1.09 -1.52 10.63", "P 0.06 -0.67 11.46", "O -1.31 -0.64 10.78", "O 0.65 0.75 11.65", "C -0.05 -1.40 13.13", "C -0.85 -0.51 14.09", "C -0.81 -0.87 15.58", "C -1.52 0.25 16.36", "C -1.56 0.15 17.89", "C -2.27 1.37 18.48", "C -2.40 1.40 20.01", "C -3.08 2.68 20.50", "C -3.27 2.76 22.02", "C -3.91 4.08 22.47", "C -4.08 4.18 23.98", "O -4.59 5.45 24.39", "H 0.11 1.77 12.51", "H 0.99 -1.50 13.48", "H -0.43 -2.42 13.04", "H -1.90 -0.43 13.75", "H -0.46 0.52 14.01", "H -1.28 -1.85 15.78", "H 0.24 -0.96 15.92", "H -2.56 0.34 15.98", "H -1.04 1.21 16.09", "H -2.08 -0.78 18.20", "H -0.54 0.07 18.29", "H -1.73 2.28 18.15", "H -3.28 1.46 18.03", "H -2.97 0.52 20.34", "H -1.40 1.31 20.47", "H -2.50 3.56 20.16", "H -4.07 2.78 20.01", "H -3.88 1.91 22.37", "H -2.29 2.65 22.52", "H -4.90 4.20 21.99", "H -3.30 4.93 22.12", "H -3.11 3.97 24.48", "H -4.79 3.41 24.34", "H -3.82 6.05 24.52", "H -2.50 5.35 10.41", "H 0.49 1.89 10.52"]}, "run_times": ["rev-vdW-DF2 relaxation of a molecule in VASP, with the learned potential PET-MAD-S choosing the steps, 4 runs (41 atoms): 391 to 635 s each on 32 vCPUs (AMD EPYC).", "single points of a molecule in VASP, in rev-vdW-DF2, optB88-vdW, BEEF-vdW (41 atoms): 490 s on 32 vCPUs (AMD EPYC).", "single points of a molecule in VASP, in r²SCAN+rVV10 (41 atoms): 431 s on 32 vCPUs (AMD EPYC).", "search over packings with the learned potential PET-MAD-S and D3, 10 runs (62 to 118 atoms): 637 to 1,672 s each on 32 vCPUs (AMD EPYC, Intel Xeon).", "rev-vdW-DF2 relaxation in VASP, with the learned potential PET-MAD-S choosing the steps, 6 runs (77 to 118 atoms): 765 to 9,958 s each on 32 vCPUs (AMD EPYC).", "rev-vdW-DF2 relaxation in VASP, with the learned potential PET-MAD-S choosing the steps, 3 runs (36 atoms): 888 to 1,447 s each on 16 vCPUs (AMD EPYC).", "single points in VASP, in rev-vdW-DF2, optB88-vdW, BEEF-vdW, 2 runs (77 to 118 atoms): 631 to 761 s each on 32 vCPUs (AMD EPYC).", "single points in VASP, in r²SCAN+rVV10, 3 runs (36 to 118 atoms): 629 to 1,070 s each on 32 vCPUs (AMD EPYC, Intel Xeon).", "single points in VASP, in rev-vdW-DF2, with spin, 2 runs (77 to 118 atoms): 638 to 908 s each on 32 vCPUs (AMD EPYC).", "single points in VASP, in rev-vdW-DF2, optB88-vdW, BEEF-vdW (36 atoms): 883 s on 16 vCPUs (Intel Xeon).", "search over packings with the learned potential PET-MAD-S and D3, 10 runs (49 to 77 atoms): 281 to 673 s each on 16 vCPUs (AMD EPYC, Intel Xeon)."]}